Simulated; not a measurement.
{"series": "added HX (1.7 per nm²), on amorphous HfO₂ with 6.7 OH per nm²", "what_changes": "the halogen X", "about": "These values are gathered from the members' own records, and the series may have further members that aren't given here. A pair of members is compared in the methods that have both. The methods disagree on it if two put it in opposite orders, each by more than any stated margin, and it's otherwise too close to tell if one is within that margin. Signs are counted likewise. A percentage is null where the mean size is within the margin. Agreement between methods doesn't show that they're right.", "quantities": [{"quantity": "the mean energy of HX(g) → HX(surface, split or whole), in eV", "methods_and_checks": ["r²SCAN+rVV10, on the lowest structures that a search on learned potentials and DFT's relaxations found. A mean or a change counts from the starting surface. RPBE, rev-vdW-DF2 and HSE06 are single points on the r²SCAN+rVV10 structures and lattice, and of those only rev-vdW-DF2 has dispersion. The cell keeps the untreated lattice, so a modified layer can be strained. Energies have no zero-point, thermal or spin–orbit terms, and none is a barrier. These values haven't been checked against measurements."], "members": [{"member": "F", "note": "Back bonds broken in the cell: 3 (2 of them to the starting surface's bridging OH, NHₓ or F). Added atoms that lie beneath a neighbour, other than H on N, O or a halogen: 0. Atoms other than H, N, O, S and halogens that lie over 1.2 Å from the starting places that they best match: 1 Hf (up to 1.5 Å). Still whole: 0 of the 2 HF. New bonds among the surface's own atoms: 2 Hf–O. New bonds to the starting surface's terminal groups aren't counted, though those can take part. Formed, and still on the surface: 1 H₂O (1 bonded to an atom of the surface).", "r²SCAN+rVV10": -1.68, "RPBE": -1.23, "rev-vdW-DF2": -1.53, "HSE06": -1.43}, {"member": "Cl", "note": "Back bonds broken in the cell: 4 (2 of them to the starting surface's bridging OH, NHₓ or F). Added atoms that lie beneath a neighbour, other than H on N, O or a halogen: 0. Atoms other than H, N, O, S and halogens that lie over 1.2 Å from the starting places that they best match: 1 Hf (up to 1.6 Å). Still whole: 0 of the 2 HCl. New bonds among the surface's own atoms: 2 Hf–O. New bonds to the starting surface's terminal groups aren't counted, though those can take part. Formed, and still on the surface: 1 H₂O (1 bonded to an atom of the surface).", "r²SCAN+rVV10": -1.67, "RPBE": -1.12, "rev-vdW-DF2": -1.49, "HSE06": -1.42}], "agreement": {"margin": 0.03, "all methods": {"on_each_member's_sign": {"agree": 2, "disagree": 0}, "on_each_pair's_order": {"agree": 0, "disagree": 0, "too_close_to_tell": 1}}, "RPBE against r²SCAN+rVV10": {"on_each_member's_sign": {"agree": 2, "disagree": 0}, "on_each_pair's_order": {"agree": 0, "disagree": 0, "too_close_to_tell": 1}, "mean_difference": 0.5, "mean_absolute_difference_as_percent_of_the_mean_size": 29.9, "mean_absolute_difference_in_changes_between_members_as_percent_of_their_mean_size": null}, "rev-vdW-DF2 against r²SCAN+rVV10": {"on_each_member's_sign": {"agree": 2, "disagree": 0}, "on_each_pair's_order": {"agree": 0, "disagree": 0, "too_close_to_tell": 1}, "mean_difference": 0.165, "mean_absolute_difference_as_percent_of_the_mean_size": 9.9, "mean_absolute_difference_in_changes_between_members_as_percent_of_their_mean_size": null}, "HSE06 against r²SCAN+rVV10": {"on_each_member's_sign": {"agree": 2, "disagree": 0}, "on_each_pair's_order": {"agree": 0, "disagree": 0, "too_close_to_tell": 1}, "mean_difference": 0.25, "mean_absolute_difference_as_percent_of_the_mean_size": 14.9, "mean_absolute_difference_in_changes_between_members_as_percent_of_their_mean_size": null}}}, {"quantity": "the rise of the vacuum level over the slab's inside, in eV", "methods_and_checks": ["r²SCAN+rVV10, on the lowest structures that a search on learned potentials and DFT's relaxations found. A mean or a change counts from the starting surface. RPBE, rev-vdW-DF2 and HSE06 are single points on the r²SCAN+rVV10 structures and lattice, and of those only rev-vdW-DF2 has dispersion. The cell keeps the untreated lattice, so a modified layer can be strained. Energies have no zero-point, thermal or spin–orbit terms, and none is a barrier. These values haven't been checked against measurements. A rebuilt layer's shift of levels depends on the structure that its search ended in, which all the methods share. In 76 such layers a second search moved it by a mean 22% (0.24 eV) in r²SCAN+rVV10, and by up to 2 eV, with a change of sign. It moved 78 plain overlayers' shifts by a mean 4%, and seven of those by 0.05 to 0.5 eV."], "members": [{"member": "F", "r²SCAN+rVV10": 0.33, "RPBE": 0.32, "rev-vdW-DF2": 0.32, "HSE06": 0.34}, {"member": "Cl", "r²SCAN+rVV10": 0.78, "RPBE": 0.78, "rev-vdW-DF2": 0.76, "HSE06": 0.77}], "agreement": {"margin": 0.03, "all methods": {"on_each_member's_sign": {"agree": 2, "disagree": 0}, "on_each_pair's_order": {"agree": 1, "disagree": 0}}, "RPBE against r²SCAN+rVV10": {"on_each_member's_sign": {"agree": 2, "disagree": 0}, "on_each_pair's_order": {"agree": 1, "disagree": 0}, "mean_difference": -0.005, "mean_absolute_difference_as_percent_of_the_mean_size": 0.9, "mean_absolute_difference_in_changes_between_members_as_percent_of_their_mean_size": 2.2}, "rev-vdW-DF2 against r²SCAN+rVV10": {"on_each_member's_sign": {"agree": 2, "disagree": 0}, "on_each_pair's_order": {"agree": 1, "disagree": 0}, "mean_difference": -0.015, "mean_absolute_difference_as_percent_of_the_mean_size": 2.7, "mean_absolute_difference_in_changes_between_members_as_percent_of_their_mean_size": 2.2}, "HSE06 against r²SCAN+rVV10": {"on_each_member's_sign": {"agree": 2, "disagree": 0}, "on_each_pair's_order": {"agree": 1, "disagree": 0}, "mean_difference": 0.0, "mean_absolute_difference_as_percent_of_the_mean_size": 1.8, "mean_absolute_difference_in_changes_between_members_as_percent_of_their_mean_size": 4.4}}}, {"quantity": "the energy to take off H₂O(g), in eV", "methods_and_checks": ["r²SCAN+rVV10. Each value is one local removal from the lowest structure that a search found, with ligands from within 5 Å. What stays behind was only relaxed, so a value is an upper bound, and can jump by several eV between members with the atom that was within reach and how well its hole heals. All the methods share those structures, so their agreement doesn't make such a jump a trend in etching. None has been checked against a measurement. RPBE, rev-vdW-DF2 and HSE06 are single points on the r²SCAN+rVV10 structures and lattice, and of those only rev-vdW-DF2 has dispersion. The cell keeps the untreated lattice, so a modified layer can be strained. Energies have no zero-point, thermal or spin–orbit terms, and none is a barrier."], "members": [{"member": "F", "note": "Bonds cut: 1 Hf–O and 1 O–H. It had 1 of its 2 ligands, and took 1 from other atoms.", "r²SCAN+rVV10": 1.61, "RPBE": 0.96, "rev-vdW-DF2": 1.44, "HSE06": 1.4}, {"member": "Cl", "note": "Bonds cut: 1 Hf–O and 1 O–H. It had 1 of its 2 ligands, and took 1 from other atoms. With the rest in its lowest known form it would be 1.45 eV in r²SCAN+rVV10.", "r²SCAN+rVV10": 1.69, "RPBE": 1.05, "rev-vdW-DF2": 1.5, "HSE06": 1.48}], "agreement": {"margin": 0.03, "all methods": {"on_each_member's_sign": {"agree": 2, "disagree": 0}, "on_each_pair's_order": {"agree": 1, "disagree": 0}}, "RPBE against r²SCAN+rVV10": {"on_each_member's_sign": {"agree": 2, "disagree": 0}, "on_each_pair's_order": {"agree": 1, "disagree": 0}, "mean_difference": -0.645, "mean_absolute_difference_as_percent_of_the_mean_size": 39.1, "mean_absolute_difference_in_changes_between_members_as_percent_of_their_mean_size": 12.5}, "rev-vdW-DF2 against r²SCAN+rVV10": {"on_each_member's_sign": {"agree": 2, "disagree": 0}, "on_each_pair's_order": {"agree": 1, "disagree": 0}, "mean_difference": -0.18, "mean_absolute_difference_as_percent_of_the_mean_size": 10.9, "mean_absolute_difference_in_changes_between_members_as_percent_of_their_mean_size": 25.0}, "HSE06 against r²SCAN+rVV10": {"on_each_member's_sign": {"agree": 2, "disagree": 0}, "on_each_pair's_order": {"agree": 1, "disagree": 0}, "mean_difference": -0.21, "mean_absolute_difference_as_percent_of_the_mean_size": 12.7, "mean_absolute_difference_in_changes_between_members_as_percent_of_their_mean_size": 0.0}}}]}